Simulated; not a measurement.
{"material": "F-43m AlAs(110) on P2₁/c LaTaO₄(100)", "family": "junctions of semiconductors and insulators", "design": {"substrate": "LaTaO4", "film": "AlAs", "fit": 1}, "method": "One abrupt interface between two stoichiometric slabs in vacuum, at 0 K, with the film strained to the substrate. Indices are on the axes of each space group's standard setting. Each crystal was relaxed beforehand in r²SCAN+rVV10 in VASP. The learned potential PET-MAD ranked its faces and endings, and with D3 chose the arrangement, and but for magnetic metals and some other magnets set the film's thinning and inner displacements and each slab's far face, which DFT holds as they are. r²SCAN+rVV10 in our DFT code (PAW, 480 eV, dipole correction) relaxed up to 6 Å on each side of the interface, and the same atoms of each slab alone, for up to three pairs of endings. The values are those of the pair with the highest work of separation less the cost of its two cuts, which is the potential's less what the bare slabs gain in DFT. Band edges are those of the unstrained bulk crystals in HSE06, plus any spin–orbit shift from r²SCAN in VASP, lined up by the atoms' potentials in each slab's middle, and followed to the interface along any field there.", "check_against_measurements": {"summary": "The valence offsets were compared with published measurements on 103 pairs, whatever face was measured, and the conduction offsets on 40, many of them derived from measured gaps. They were 0.91 and 0.93 eV off (root mean square). Half of the valence offsets were within 0.38 eV, but 19 missed by over 1 eV, and the worst by 3.9 eV. Sorted afterwards, those with a face that is said to be made neutral by a partly filled plane, or with a warning of a field, did no better than predicting no change, and those with a gap of over 6 eV were about 1.2 eV off. The work and the dipole are unchecked. About a fifth of the library was added after this comparison: most of its magnets, ordered alloys and semimetals, every crystal of over 24 atoms, and those with Pr, Nd or a noble gas.", "properties": {"valence offset": {"bar": "missed, with a mean error in a change of 0.92 eV, against a bar of 0.35 and 1.76 for predicting no change", "least_change_taken_as_resolved": "0.95 eV"}, "conduction offset": {"bar": "missed, with a mean error in a change of 0.70 eV, against a bar of 0.35 and 1.42 for predicting no change", "least_change_taken_as_resolved": "0.95 eV"}}}, "known_limit": "Our DFT code often warns that a k-mesh, which is shifted off Γ, lacks the crystal's symmetry. For 107 bulk crystals with that warning, the HSE06 gaps were within 0.1 eV of VASP's. Its effect on the slabs is untested.", "warnings": ["Nothing tests how far the two crystals would react in time, or whether this interface could be grown. Other faces, endings or oxygen contents can give very different values."], "substrate": {"formula": "LaTaO4", "space_group": "P2_1/c", "lattice_lengths_A": [7.617, 5.561, 7.799], "face": "(100)", "cells_in_the_ending": 1, "outer_planes_before_relaxing": "La₂O₂, O₂ at 0.3 Å, Ta₂O₂ at 1.6 Å, O₂ at 2.5 Å", "on_the_relaxed_bare_face": "each element's outermost atom lies at a depth of 0.0 Å for O, 0.6 Å for La and 1.4 Å for Ta", "hse06_gap_eV": 5.0, "r2scan_rvv10_gap_without_spin_orbit_coupling_eV": 3.98, "spin_orbit_coupling_included": true, "bare_ionisation_energy_eV": 7.08, "bare_electron_affinity_eV": 2.08}, "film": {"formula": "AlAs", "space_group": "F-43m", "lattice_lengths_A": [5.667, 5.667, 5.667], "face": "(110)", "cells_in_the_ending": 1, "outer_planes_before_relaxing": "AlAs, AlAs at 2.0 Å", "on_the_relaxed_bare_face": "each element's outermost atom lies at a depth of 0.0 Å for As and 0.7 Å for Al", "note": "The lattice lengths are the unstrained crystal's, and the bare levels the strained film's.", "hse06_gap_eV": 1.98, "r2scan_rvv10_gap_without_spin_orbit_coupling_eV": 1.76, "spin_orbit_coupling_included": true, "bare_ionisation_energy_eV": 5.65, "bare_electron_affinity_eV": 3.67}, "fit": "2 cells of AlAs(110) on 1 of LaTaO₄(100), with [001] along [010], in 43.4 Å² and 108 atoms; the film is strained by −1.9% and −2.7% in the plane and +1.4% along its normal", "values": {"valence_offset_eV": 3.72, "conduction_offset_eV": 0.7, "work_of_separation_J_per_m2": 1.3, "shortest_distance_across_A": 1.84, "interface_dipole_eV": 2.29, "alignment": "staggered (type II), with the lower conduction edge in LaTaO₄ and the higher valence edge in AlAs"}, "standard_errors": {}, "definitions": {"valence_offset_eV": "The film's valence edge less the substrate's.", "conduction_offset_eV": "The film's conduction edge less the substrate's.", "work_of_separation_J_per_m2": "The energy to part the interface into two relaxed slabs, with the film still strained.", "shortest_distance_across_A": "The shortest distance between an atom of the substrate and one of the film.", "interface_dipole_eV": "How far joining raises the film's levels against the substrate's, from where a common vacuum level puts them."}, "search": ["the learned potential PET-MAD, with D3's dispersion, relaxed 32 placings, and has a work of separation of 1.33 J/m² for this one", "LaTaO₄ ends, before relaxing and in one cell of its face, in La₂O₂, O₂ at 0.3 Å, Ta₂O₂ at 1.6 Å, O₂ at 2.5 Å", "AlAs ends, before relaxing and in one cell of its face, in AlAs, AlAs at 2.0 Å"], "other_endings": [], "bonding": "shortest distance across 1.84 Å (Al–O, the film's atom first); contacts within 1.17 times their covalent radii and 0.7 Å of both atoms' shortest: Al–O 4.6 per nm² at 1.84 Å, As–La 4.6 per nm² at 2.97–3.10 Å", "structure": {"cell_A": [[5.561, 0.0, 0.0], [0.0, 7.799, 0.0], [0.0, 0.0, 53.76]], "symbols": "O O La La O O Ta Ta O O O O O O O O Ta Ta O O La La O O O O La La O O Ta Ta O O O O O O O O Ta Ta O O La La O O O O La La O O Ta Ta O O O O O O O O Ta Ta O O La La O O Al As Al As Al As Al As Al As Al As Al As Al As Al As Al As Al As Al As Al As Al As Al As Al As Al As Al As", "substrate_atoms": 72, "positions_from_the_learned_potential_A": [[0.04, 1.83, 7.38], [2.74, 5.72, 7.38], [4.11, 3.58, 8.0], [4.24, 7.48, 8.0], [2.84, 1.55, 7.7], [5.5, 5.45, 7.7], [1.31, 1.71, 8.81], [1.47, 5.61, 8.81], [0.97, 7.57, 8.9], [1.81, 3.67, 8.91], [3.23, 6.16, 9.83], [5.11, 2.25, 9.83], [2.34, 1.47, 10.54], [0.44, 5.38, 10.54], [4.64, 0.03, 11.43], [3.71, 3.93, 11.44], [4.27, 5.82, 11.45], [4.07, 1.92, 11.45], [2.84, 6.1, 12.71], [5.51, 2.2, 12.71], [1.51, 4.0, 12.76], [1.27, 0.1, 12.76], [5.47, 5.78, 13.06], [2.87, 1.88, 13.06], [0.09, 0.25, 14.81], [2.69, 4.15, 14.81], [4.05, 2.03, 15.1], [4.29, 5.93, 15.1], [2.73, 7.74, 15.15], [0.06, 3.84, 15.15], [1.3, 0.18, 16.41], [1.48, 4.08, 16.41], [0.92, 6.01, 16.42], [1.86, 2.11, 16.42], [3.25, 4.61, 17.26], [5.09, 0.71, 17.26], [2.31, 7.71, 18.07], [0.47, 3.81, 18.07], [4.64, 6.32, 18.91], [3.7, 2.42, 18.91], [4.26, 4.35, 18.92], [4.08, 0.45, 18.92], [2.84, 4.59, 20.18], [5.51, 0.69, 20.18], [1.51, 2.49, 20.23], [1.27, 6.39, 20.23], [5.47, 4.27, 20.52], [2.87, 0.37, 20.52], [0.09, 6.54, 22.27], [2.69, 2.64, 22.27], [4.05, 0.52, 22.57], [4.29, 4.42, 22.57], [2.73, 6.23, 22.62], [0.06, 2.33, 22.62], [1.37, 6.37, 23.9], [1.46, 2.49, 23.9], [0.94, 4.47, 23.93], [1.84, 0.58, 23.88], [3.29, 2.9, 24.72], [0.25, 6.84, 25.46], [3.04, 6.08, 24.99], [0.39, 2.21, 25.51], [4.68, 4.53, 26.63], [3.84, 0.64, 26.49], [4.12, 2.62, 26.44], [4.08, 6.41, 26.52], [2.5, 2.82, 27.34], [5.29, 6.66, 28.25], [1.33, 0.63, 27.28], [1.06, 4.54, 28.2], [5.3, 2.39, 28.22], [2.49, 6.3, 27.52], [4.23, 6.48, 45.66], [3.06, 0.63, 46.38], [1.91, 0.63, 44.21], [0.48, 6.48, 44.07], [4.66, 6.49, 42.05], [3.22, 0.64, 42.1], [1.9, 0.63, 40.05], [0.48, 6.48, 40.05], [4.68, 6.48, 38.02], [3.26, 0.64, 38.02], [1.9, 0.63, 35.98], [0.48, 6.48, 35.98], [4.71, 6.47, 33.92], [3.3, 0.63, 34.0], [1.89, 0.64, 32.04], [0.49, 6.49, 31.87], [4.51, 6.65, 29.91], [2.97, 0.65, 29.93], [4.23, 2.59, 45.66], [3.06, 4.53, 46.38], [1.91, 4.53, 44.21], [0.48, 2.58, 44.07], [4.66, 2.59, 42.05], [3.22, 4.54, 42.1], [1.9, 4.53, 40.05], [0.48, 2.59, 40.05], [4.68, 2.58, 38.02], [3.26, 4.53, 38.02], [1.9, 4.53, 35.98], [0.48, 2.59, 35.98], [4.7, 2.6, 33.92], [3.25, 4.54, 34.0], [1.95, 4.53, 31.95], [0.48, 2.58, 31.87], [4.53, 2.42, 29.89], [3.41, 4.52, 30.05]], "relaxed_positions_A": [[0.04, 1.83, 7.38], [2.74, 5.72, 7.38], [4.11, 3.58, 8.0], [4.24, 7.48, 8.0], [2.84, 1.55, 7.7], [5.5, 5.45, 7.7], [1.31, 1.71, 8.81], [1.47, 5.61, 8.81], [0.97, 7.57, 8.9], [1.81, 3.67, 8.91], [3.23, 6.16, 9.83], [5.11, 2.25, 9.83], [2.34, 1.47, 10.54], [0.44, 5.38, 10.54], [4.64, 0.03, 11.43], [3.71, 3.93, 11.44], [4.27, 5.82, 11.45], [4.07, 1.92, 11.45], [2.84, 6.1, 12.71], [5.51, 2.2, 12.71], [1.51, 4.0, 12.76], [1.27, 0.1, 12.76], [5.47, 5.78, 13.06], [2.87, 1.88, 13.06], [0.09, 0.25, 14.81], [2.69, 4.15, 14.81], [4.05, 2.03, 15.1], [4.29, 5.93, 15.1], [2.73, 7.74, 15.15], [0.06, 3.84, 15.15], [1.3, 0.18, 16.41], [1.48, 4.08, 16.41], [0.92, 6.01, 16.42], [1.86, 2.11, 16.42], [3.25, 4.61, 17.26], [5.09, 0.71, 17.26], [2.31, 7.71, 18.07], [0.47, 3.81, 18.07], [4.64, 6.32, 18.91], [3.7, 2.42, 18.91], [4.26, 4.35, 18.92], [4.08, 0.45, 18.92], [2.84, 4.59, 20.18], [5.51, 0.69, 20.18], [1.51, 2.49, 20.23], [1.27, 6.39, 20.23], [5.47, 4.27, 20.52], [2.87, 0.37, 20.52], [0.09, 6.54, 22.27], [2.69, 2.64, 22.27], [4.05, 0.52, 22.57], [4.29, 4.42, 22.57], [2.73, 6.23, 22.62], [0.06, 2.33, 22.62], [1.37, 6.37, 23.92], [1.46, 2.5, 23.91], [0.92, 4.47, 23.94], [1.85, 0.58, 23.89], [3.28, 2.92, 24.73], [0.22, 6.85, 25.45], [3.02, 6.06, 25.0], [0.38, 2.21, 25.51], [4.67, 4.53, 26.63], [3.8, 0.64, 26.46], [4.11, 2.63, 26.45], [4.07, 6.42, 26.53], [2.48, 2.83, 27.34], [5.25, 6.68, 28.25], [1.33, 0.64, 27.28], [1.06, 4.54, 28.23], [5.26, 2.39, 28.22], [2.47, 6.3, 27.52], [4.21, 6.49, 45.71], [3.04, 0.64, 46.42], [1.89, 0.64, 44.25], [0.46, 6.48, 44.11], [4.64, 6.49, 42.09], [3.2, 0.64, 42.14], [1.88, 0.64, 40.09], [0.46, 6.49, 40.09], [4.66, 6.49, 38.06], [3.24, 0.64, 38.06], [1.88, 0.64, 36.03], [0.46, 6.49, 36.02], [4.68, 6.47, 33.96], [3.27, 0.64, 34.03], [1.87, 0.64, 32.06], [0.45, 6.49, 31.88], [4.48, 6.66, 29.92], [2.93, 0.65, 29.93], [4.21, 2.59, 45.71], [3.04, 4.54, 46.42], [1.89, 4.54, 44.25], [0.46, 2.59, 44.11], [4.64, 2.59, 42.09], [3.2, 4.54, 42.14], [1.88, 4.54, 40.09], [0.46, 2.59, 40.09], [4.66, 2.59, 38.06], [3.24, 4.54, 38.06], [1.88, 4.54, 36.03], [0.46, 2.59, 36.02], [4.68, 2.61, 33.96], [3.23, 4.54, 34.03], [1.92, 4.53, 32.0], [0.45, 2.58, 31.88], [4.5, 2.42, 29.9], [3.38, 4.53, 30.08]], "largest_force_eV_per_A": 0.012}, "run_times": ["structure search with the learned potential PET-MAD and D3 (108 atoms): 252 s on 16 vCPUs (AMD EPYC).", "r²SCAN+rVV10 potentials and edges of a bulk crystal in our DFT code, 2 runs (2 to 24 atoms): 4 to 8 s each on 16 vCPUs (AMD EPYC).", "HSE06 band edges of a bulk crystal in our DFT code (24 atoms): 14 s on 60 vCPUs (AMD EPYC).", "HSE06 band edges of a bulk crystal in our DFT code (2 atoms): 6 s on 16 vCPUs (AMD EPYC).", "r²SCAN+rVV10 relaxation of a slab in our DFT code, 3 runs (36 to 108 atoms): 60 to 158 s each on 16 vCPUs (AMD EPYC, Intel Xeon).", "r²SCAN+rVV10 single point of a slab in our DFT code, 3 runs (36 to 108 atoms): 36 to 127 s each on 16 vCPUs (Intel Xeon)."]}